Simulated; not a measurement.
{"material": "Cmc2₁ HfGeTe₄(010) on R-3m Ba₃As₂O₈(01-12)", "family": "junctions of semiconductors and insulators", "design": {"substrate": "Ba3As2O8", "film": "HfGeTe4", "fit": 1}, "method": "One abrupt interface between two stoichiometric slabs in vacuum, at 0 K, with the film strained to the substrate. Indices are on the axes of each space group's standard setting. Each crystal was relaxed beforehand in r²SCAN+rVV10 in VASP. The learned potential PET-MAD ranked its faces and endings, and with D3 chose the arrangement, and but for magnetic metals and some other magnets set the film's thinning and inner displacements and each slab's far face, which DFT holds as they are. r²SCAN+rVV10 in our DFT code (PAW, 480 eV, dipole correction) relaxed up to 6 Å on each side of the interface, and the same atoms of each slab alone, for up to three pairs of endings. The values are those of the pair with the highest work of separation less the cost of its two cuts, which is the potential's less what the bare slabs gain in DFT. Band edges are those of the unstrained bulk crystals in HSE06, plus any spin–orbit shift from r²SCAN in VASP, lined up by the atoms' potentials in each slab's middle, and followed to the interface along any field there.", "check_against_measurements": {"summary": "The valence offsets were compared with published measurements on 103 pairs, whatever face was measured, and the conduction offsets on 40, many of them derived from measured gaps. They were 0.91 and 0.93 eV off (root mean square). Half of the valence offsets were within 0.38 eV, but 19 missed by over 1 eV, and the worst by 3.9 eV. Sorted afterwards, those with a face that is said to be made neutral by a partly filled plane, or with a warning of a field, did no better than predicting no change, and those with a gap of over 6 eV were about 1.2 eV off. The work and the dipole are unchecked. About a fifth of the library was added after this comparison: most of its magnets, ordered alloys and semimetals, every crystal of over 24 atoms, and those with Pr, Nd or a noble gas.", "properties": {"valence offset": {"bar": "missed, with a mean error in a change of 0.92 eV, against a bar of 0.35 and 1.76 for predicting no change", "least_change_taken_as_resolved": "0.95 eV"}, "conduction offset": {"bar": "missed, with a mean error in a change of 0.70 eV, against a bar of 0.35 and 1.42 for predicting no change", "least_change_taken_as_resolved": "0.95 eV"}}}, "known_limit": "Our DFT code often warns that a k-mesh, which is shifted off Γ, lacks the crystal's symmetry. For 107 bulk crystals with that warning, the HSE06 gaps were within 0.1 eV of VASP's. Its effect on the slabs is untested.", "warnings": ["Spin–orbit coupling may close or invert HfGeTe₄'s gap, which these edges don't allow for, so they may be out by a few tenths of an eV.", "Nothing tests how far the two crystals would react in time, or whether this interface could be grown. Other faces, endings or oxygen contents can give very different values."], "substrate": {"formula": "Ba3As2O8", "space_group": "R-3m", "lattice_lengths_A": [5.752, 5.752, 21.204], "face": "(01-12)", "cells_in_the_ending": 1, "outer_planes_before_relaxing": "BaO, O at 0.5 Å, As at 1.2 Å, BaO₄ at 2.0 Å", "on_the_relaxed_bare_face": "each element's outermost atom lies at a depth of 0.0 Å for O, 0.5 Å for Ba and 1.2 Å for As", "hse06_gap_eV": 6.27, "r2scan_rvv10_gap_without_spin_orbit_coupling_eV": 5.1, "spin_orbit_coupling_included": true, "bare_ionisation_energy_eV": 6.98, "bare_electron_affinity_eV": 0.71}, "film": {"formula": "HfGeTe4", "space_group": "Cmc2_1", "lattice_lengths_A": [3.98, 16.195, 11.036], "face": "(010)", "cells_in_the_ending": 1, "outer_planes_before_relaxing": "Te, Te at 1.3 Å, Te at 1.6 Å, Hf at 2.2 Å", "on_the_relaxed_bare_face": "each element's outermost atom lies at a depth of 0.0 Å for Te, 2.1 Å for Hf and 3.3 Å for Ge", "note": "The lattice lengths are the unstrained crystal's, and the bare levels the strained film's.", "hse06_gap_eV": 0.65, "r2scan_rvv10_gap_without_spin_orbit_coupling_eV": 0.48, "spin_orbit_coupling_included": true, "bare_ionisation_energy_eV": 4.66, "bare_electron_affinity_eV": 4.01}, "fit": "2 cells of HfGeTe₄(010) on 2 of Ba₃As₂O₈(01-12), with [100] along [01-1-1], in 89.8 Å² and 176 atoms; the film is strained by +4.2% and −1.9% in the plane and −0.7% along its normal", "values": {"valence_offset_eV": 2.88, "conduction_offset_eV": -2.74, "work_of_separation_J_per_m2": 0.3, "shortest_distance_across_A": 2.32, "interface_dipole_eV": 0.57, "alignment": "straddling (type I), with the lower conduction edge in HfGeTe₄ and the higher valence edge in HfGeTe₄"}, "standard_errors": {}, "definitions": {"valence_offset_eV": "The film's valence edge less the substrate's.", "conduction_offset_eV": "The film's conduction edge less the substrate's.", "work_of_separation_J_per_m2": "The energy to part the interface into two relaxed slabs, with the film still strained.", "shortest_distance_across_A": "The shortest distance between an atom of the substrate and one of the film.", "interface_dipole_eV": "How far joining raises the film's levels against the substrate's, from where a common vacuum level puts them."}, "search": ["the learned potential PET-MAD, with D3's dispersion, relaxed 32 placings, and has a work of separation of 0.33 J/m² for this one", "Ba₃As₂O₈ ends, before relaxing and in one cell of its face, in BaO, O at 0.5 Å, As at 1.2 Å, BaO₄ at 2.0 Å", "HfGeTe₄ ends, before relaxing and in one cell of its face, in Te, Te at 1.3 Å, Te at 1.6 Å, Hf at 2.2 Å"], "other_endings": [], "bonding": "shortest distance across 2.32 Å (Te–O, the film's atom first); contacts within 1.17 times their covalent radii and 0.7 Å of both atoms' shortest: Te–O 1.1 per nm² at 2.32 Å, Te–Ba 4.5 per nm² at 3.79–4.06 Å", "structure": {"cell_A": [[0.0, 7.809, 0.0], [-11.504, 0.0, 0.0], [0.0, 0.0, 56.0]], "symbols": "O Ba O As O O Ba O O As O Ba O O Ba O As O O Ba O O As O Ba O O Ba O As O O Ba O O As O Ba O O Ba O As O O Ba O O As O Ba O O Ba O As O O Ba O O As O Ba O O Ba O As O O Ba O O As O Ba O O Ba O As O O Ba O O As O Ba O O Ba O As O O Ba O O As O Ba O Te Te Te Hf Te Ge Ge Te Hf Te Te Te Te Te Te Hf Te Ge Ge Te Hf Te Te Te Te Te Te Hf Te Ge Ge Te Hf Te Te Te Te Te Te Hf Te Ge Ge Te Hf Te Te Te Te Te Te Hf Te Ge Ge Te Hf Te Te Te Te Te Te Hf Te Ge Ge Te Hf Te Te Te", "substrate_atoms": 104, "positions_from_the_learned_potential_A": [[-5.76, 6.04, 6.62], [-2.88, 5.35, 7.14], [-5.76, 1.01, 7.4], [-5.76, 7.21, 7.84], [-4.3, 3.78, 8.7], [-1.45, 3.78, 8.7], [-2.87, 1.48, 8.86], [-1.41, 6.94, 8.82], [-4.35, 6.94, 8.82], [-5.75, 3.59, 9.57], [-11.5, 2.08, 10.35], [-2.87, 5.32, 10.69], [-5.75, 4.79, 10.79], [-2.88, 0.26, 11.24], [-5.75, 7.52, 11.37], [-2.88, 2.97, 11.73], [-2.88, 1.45, 12.45], [-1.49, 5.88, 13.15], [-4.26, 5.88, 13.15], [-5.75, 3.57, 13.29], [-4.26, 1.27, 13.42], [-1.49, 1.27, 13.42], [-2.88, 5.69, 14.13], [-2.88, 4.16, 14.85], [-5.75, 7.44, 15.14], [-2.88, 6.9, 15.33], [-5.75, 2.36, 15.75], [-2.88, 1.83, 15.94], [-5.75, 5.1, 16.24], [-5.75, 3.57, 16.96], [-4.36, 0.19, 17.66], [-1.39, 0.19, 17.66], [-2.88, 5.69, 17.8], [-1.39, 3.39, 17.93], [-4.36, 3.39, 17.93], [-5.75, 0.0, 18.63], [-11.47, 6.3, 19.37], [-2.87, 1.77, 19.69], [-5.78, 1.18, 19.87], [-2.82, 4.48, 20.25], [-5.76, 3.97, 20.41], [-2.75, 7.21, 20.66], [-2.84, 5.71, 21.43], [-1.54, 2.08, 22.35], [-4.32, 2.45, 22.17], [-5.77, 0.03, 22.31], [-4.3, 5.58, 22.26], [-1.46, 5.47, 22.39], [-3.02, 1.98, 23.22], [-3.42, 0.45, 23.73], [-0.3, 3.9, 24.08], [-2.9, 3.18, 24.42], [-0.0, 6.04, 6.62], [-8.63, 5.35, 7.14], [-0.01, 1.01, 7.4], [-0.0, 7.21, 7.84], [-10.06, 3.78, 8.7], [-7.2, 3.78, 8.7], [-8.63, 1.48, 8.86], [-7.16, 6.94, 8.82], [-10.1, 6.94, 8.82], [-0.0, 3.59, 9.57], [-5.75, 2.08, 10.35], [-8.63, 5.32, 10.69], [-0.0, 4.79, 10.79], [-8.63, 0.26, 11.24], [-11.5, 7.52, 11.37], [-8.63, 2.97, 11.73], [-8.63, 1.45, 12.45], [-7.24, 5.88, 13.15], [-10.02, 5.88, 13.15], [-11.5, 3.57, 13.29], [-10.02, 1.27, 13.42], [-7.24, 1.27, 13.42], [-8.63, 5.69, 14.13], [-8.63, 4.16, 14.85], [-11.5, 7.44, 15.14], [-8.63, 6.9, 15.33], [-11.5, 2.36, 15.75], [-8.63, 1.83, 15.94], [-11.5, 5.1, 16.24], [-11.5, 3.57, 16.96], [-10.12, 0.19, 17.66], [-7.14, 0.19, 17.66], [-8.63, 5.69, 17.8], [-7.14, 3.39, 17.93], [-10.12, 3.39, 17.93], [-11.5, 0.0, 18.63], [-5.74, 6.28, 19.34], [-8.64, 1.72, 19.68], [-11.5, 1.21, 19.83], [-8.57, 4.46, 20.31], [-11.47, 3.93, 20.42], [-8.66, 7.17, 20.84], [-8.62, 5.63, 21.57], [-7.36, 2.25, 22.72], [-10.08, 2.29, 22.11], [-11.41, 7.69, 22.15], [-10.06, 5.36, 22.42], [-7.16, 5.46, 22.44], [-8.92, 1.92, 23.3], [-9.14, 0.32, 23.75], [-5.37, 4.15, 24.04], [-9.38, 2.92, 24.64], [-1.92, 0.73, 49.38], [-10.96, 0.72, 48.17], [-4.61, 6.58, 47.84], [-1.52, 6.58, 47.24], [-8.19, 6.59, 46.24], [-5.05, 0.72, 46.07], [-10.79, 6.59, 45.42], [-2.44, 0.73, 45.24], [-7.29, 4.64, 44.23], [-10.35, 4.63, 43.66], [-5.2, 6.55, 43.36], [-7.61, 6.6, 42.05], [-1.86, 6.59, 41.43], [-10.95, 6.57, 40.12], [-4.6, 0.72, 39.83], [-1.54, 0.73, 39.25], [-8.19, 4.64, 38.19], [-5.06, 6.56, 38.06], [-10.81, 0.71, 37.38], [-2.44, 6.59, 37.26], [-7.29, 6.59, 36.19], [-10.35, 6.58, 35.62], [-5.2, 4.6, 35.32], [-7.61, 0.74, 34.01], [-1.86, 0.73, 33.39], [-10.95, 0.71, 32.08], [-4.6, 6.58, 31.78], [-1.55, 6.58, 31.22], [-8.21, 6.58, 30.17], [-5.06, 0.72, 30.02], [-10.83, 6.62, 29.35], [-2.44, 0.72, 29.22], [-7.28, 4.65, 28.17], [-10.36, 4.66, 27.58], [-5.18, 6.55, 27.3], [-7.56, 6.68, 25.91], [-1.92, 4.63, 49.38], [-10.96, 4.63, 48.17], [-4.61, 2.67, 47.84], [-1.52, 2.68, 47.24], [-8.19, 2.68, 46.24], [-5.05, 4.63, 46.07], [-10.79, 2.68, 45.42], [-2.44, 4.63, 45.24], [-7.29, 0.73, 44.23], [-10.35, 0.73, 43.66], [-5.2, 2.65, 43.36], [-7.61, 2.69, 42.05], [-1.86, 2.68, 41.43], [-10.95, 2.66, 40.12], [-4.6, 4.62, 39.83], [-1.54, 4.64, 39.25], [-8.19, 0.74, 38.19], [-5.06, 2.66, 38.06], [-10.81, 4.62, 37.38], [-2.44, 2.69, 37.26], [-7.29, 2.69, 36.19], [-10.35, 2.68, 35.62], [-5.2, 0.7, 35.32], [-7.61, 4.64, 34.01], [-1.86, 4.63, 33.39], [-10.95, 4.62, 32.08], [-4.6, 2.67, 31.78], [-1.55, 2.67, 31.21], [-8.21, 2.69, 30.18], [-5.06, 4.62, 30.02], [-10.81, 2.67, 29.35], [-2.44, 4.63, 29.22], [-7.29, 0.71, 28.18], [-10.36, 0.73, 27.56], [-5.17, 2.64, 27.47], [-7.64, 2.71, 26.09]], "relaxed_positions_A": [[-5.76, 6.04, 6.62], [-2.88, 5.35, 7.14], [-5.76, 1.01, 7.4], [-5.76, 7.21, 7.84], [-4.3, 3.78, 8.7], [-1.45, 3.78, 8.7], [-2.87, 1.48, 8.86], [-1.41, 6.94, 8.82], [-4.35, 6.94, 8.82], [-5.75, 3.59, 9.57], [-11.5, 2.08, 10.35], [-2.87, 5.32, 10.69], [-5.75, 4.79, 10.79], [-2.88, 0.26, 11.24], [-5.75, 7.52, 11.37], [-2.88, 2.97, 11.73], [-2.88, 1.45, 12.45], [-1.49, 5.88, 13.15], [-4.26, 5.88, 13.15], [-5.75, 3.57, 13.29], [-4.26, 1.27, 13.42], [-1.49, 1.27, 13.42], [-2.88, 5.69, 14.13], [-2.88, 4.16, 14.85], [-5.75, 7.44, 15.14], [-2.88, 6.9, 15.33], [-5.75, 2.36, 15.75], [-2.88, 1.83, 15.94], [-5.75, 5.1, 16.24], [-5.75, 3.57, 16.96], [-4.36, 0.19, 17.66], [-1.39, 0.19, 17.66], [-2.88, 5.69, 17.8], [-1.39, 3.39, 17.93], [-4.36, 3.39, 17.93], [-5.75, 0.0, 18.63], [-11.47, 6.3, 19.37], [-2.88, 1.76, 19.69], [-5.78, 1.18, 19.86], [-2.83, 4.47, 20.26], [-5.78, 3.97, 20.42], [-2.75, 7.2, 20.64], [-2.84, 5.71, 21.42], [-1.54, 2.1, 22.32], [-4.32, 2.43, 22.15], [-5.8, 0.04, 22.3], [-4.31, 5.59, 22.25], [-1.46, 5.47, 22.38], [-3.01, 1.97, 23.19], [-3.38, 0.42, 23.67], [-0.29, 3.89, 24.08], [-2.91, 3.15, 24.4], [-0.0, 6.04, 6.62], [-8.63, 5.35, 7.14], [-0.01, 1.01, 7.4], [-0.0, 7.21, 7.84], [-10.06, 3.78, 8.7], [-7.2, 3.78, 8.7], [-8.63, 1.48, 8.86], [-7.16, 6.94, 8.82], [-10.1, 6.94, 8.82], [-0.0, 3.59, 9.57], [-5.75, 2.08, 10.35], [-8.63, 5.32, 10.69], [-0.0, 4.79, 10.79], [-8.63, 0.26, 11.24], [-11.5, 7.52, 11.37], [-8.63, 2.97, 11.73], [-8.63, 1.45, 12.45], [-7.24, 5.88, 13.15], [-10.02, 5.88, 13.15], [-11.5, 3.57, 13.29], [-10.02, 1.27, 13.42], [-7.24, 1.27, 13.42], [-8.63, 5.69, 14.13], [-8.63, 4.16, 14.85], [-11.5, 7.44, 15.14], [-8.63, 6.9, 15.33], [-11.5, 2.36, 15.75], [-8.63, 1.83, 15.94], [-11.5, 5.1, 16.24], [-11.5, 3.57, 16.96], [-10.12, 0.19, 17.66], [-7.14, 0.19, 17.66], [-8.63, 5.69, 17.8], [-7.14, 3.39, 17.93], [-10.12, 3.39, 17.93], [-11.5, 0.0, 18.63], [-5.74, 6.28, 19.33], [-8.65, 1.72, 19.68], [-11.5, 1.21, 19.82], [-8.58, 4.45, 20.3], [-11.49, 3.93, 20.42], [-8.67, 7.15, 20.79], [-8.62, 5.63, 21.55], [-7.37, 2.31, 22.62], [-10.1, 2.31, 22.09], [-11.42, 7.69, 22.14], [-10.06, 5.37, 22.41], [-7.17, 5.47, 22.41], [-8.91, 1.94, 23.25], [-9.05, 0.33, 23.66], [-5.38, 4.14, 24.02], [-9.37, 2.91, 24.62], [-1.88, 0.69, 49.43], [-10.92, 0.69, 48.22], [-4.57, 6.54, 47.89], [-1.48, 6.54, 47.29], [-8.15, 6.55, 46.29], [-5.01, 0.68, 46.12], [-10.76, 6.55, 45.48], [-2.4, 0.69, 45.29], [-7.25, 4.6, 44.28], [-10.31, 4.59, 43.71], [-5.16, 6.52, 43.42], [-7.57, 6.56, 42.11], [-1.82, 6.55, 41.48], [-10.92, 6.53, 40.18], [-4.56, 0.68, 39.88], [-1.5, 0.69, 39.31], [-8.15, 4.61, 38.24], [-5.02, 6.52, 38.11], [-10.77, 0.68, 37.44], [-2.4, 6.55, 37.31], [-7.25, 6.55, 36.24], [-10.31, 6.55, 35.67], [-5.16, 4.56, 35.37], [-7.57, 0.7, 34.06], [-1.82, 0.69, 33.44], [-10.92, 0.67, 32.13], [-4.56, 6.54, 31.84], [-1.5, 6.54, 31.27], [-8.18, 6.54, 30.19], [-5.03, 0.68, 30.08], [-10.8, 6.56, 29.37], [-2.4, 0.68, 29.26], [-7.23, 4.59, 28.21], [-10.3, 4.61, 27.6], [-5.16, 6.51, 27.31], [-7.57, 6.6, 25.98], [-1.88, 4.59, 49.43], [-10.92, 4.59, 48.22], [-4.57, 2.64, 47.89], [-1.48, 2.64, 47.29], [-8.15, 2.65, 46.29], [-5.01, 4.59, 46.12], [-10.76, 2.64, 45.48], [-2.4, 4.59, 45.29], [-7.25, 0.7, 44.28], [-10.31, 0.69, 43.71], [-5.16, 2.61, 43.42], [-7.57, 2.65, 42.11], [-1.82, 2.64, 41.48], [-10.92, 2.63, 40.18], [-4.56, 4.59, 39.88], [-1.5, 4.6, 39.31], [-8.15, 0.7, 38.24], [-5.02, 2.62, 38.11], [-10.77, 4.58, 37.44], [-2.4, 2.65, 37.31], [-7.25, 2.65, 36.24], [-10.31, 2.64, 35.67], [-5.16, 0.66, 35.37], [-7.57, 4.61, 34.06], [-1.82, 4.6, 33.44], [-10.92, 4.58, 32.13], [-4.56, 2.63, 31.84], [-1.5, 2.64, 31.25], [-8.18, 2.64, 30.2], [-5.04, 4.59, 30.07], [-10.79, 2.63, 29.36], [-2.4, 4.6, 29.26], [-7.24, 0.68, 28.22], [-10.32, 0.68, 27.57], [-5.12, 2.61, 27.48], [-7.59, 2.64, 26.08]], "largest_force_eV_per_A": 0.075}, "run_times": ["structure search with the learned potential PET-MAD and D3 (176 atoms): 516 s on 16 vCPUs (AMD EPYC).", "r²SCAN+rVV10 potentials and edges of a bulk crystal in our DFT code, 2 runs (12 to 13 atoms): 8 to 13 s each on 16 vCPUs (AMD EPYC, Intel Xeon).", "HSE06 band edges of a bulk crystal in our DFT code, 2 runs (12 to 13 atoms): 15 to 47 s each on 16 vCPUs (AMD EPYC, Intel Xeon).", "r²SCAN+rVV10 relaxation of a slab in our DFT code, 3 runs (72 to 176 atoms): 67 to 923 s each on 16 vCPUs (AMD EPYC, Intel Xeon).", "r²SCAN+rVV10 single point of a slab in our DFT code, 3 runs (72 to 176 atoms): 80 to 710 s each on 16 vCPUs (Intel Xeon)."]}